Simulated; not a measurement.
{"formula": "La4PdZn", "space_group": "F-43m", "property": "plasma frequency and Fermi velocity", "method": {"name": "r²SCAN", "program": "The DFT code and BoltzTraP2 26.3.1", "known_error": "In our tests on 28 metals, its plasma frequencies missed the measured ones by 13% in the median and were mostly too high, most of all in the magnets Fe and FeSn, at 1.7 and 2.6 times the measured."}, "notes": ["BoltzTraP2 interpolated the bands from 195 irreducible k-points. The sums over the Fermi surface are at 300 K, without spin–orbit coupling. The plasma frequency is Drude's, unscreened. All electrons are taken to have one mean free path λ, which isn't calculated. Correlations that make electrons heavier are left out."], "structure": {"cell": {"a": 14.202}, "sites": [["La", "16e", 0.1036, 0.1036, 0.1036], ["La", "24f", 0.3144, 0, 0], ["La", "24g", 0.5519, 0.25, 0.25], ["Pd", "16e", 0.8934, 0.8934, 0.8934], ["Zn", "16e", 0.3253, 0.3253, 0.3253]], "relaxed_in": "r²SCAN", "starting_structure": "a guess, made by putting other elements into a known structure and scaling its cell"}, "values": {"plasma_frequency_eV": 1.29, "rms_fermi_velocity_1e5_m_per_s": 1.47, "resistivity_times_mean_free_path_1e-16_ohm_m2": 47.6}, "ground_state": {"method": "r²SCAN", "program": "dft", "energy_above_hull_meV_per_atom": 48, "magnetic_order": "none"}, "notes_on_the_results": {"notes": ["On their own k-mesh, these sums have 0.88 states per eV and atom at the Fermi level."]}, "run_times": {"this_property": ["r²SCAN single point with band energies, 9 runs (24 atoms, 4×4×4 k-mesh): from 41 s (bands at 10 k-points) to 12 min (bands at 320 k-points) on 16 vCPUs (Intel Xeon), summing to 41 min.", "BoltzTraP2, band interpolation and Boltzmann transport, 5 runs (24 atoms): from 2 s (15 bands, 10 irreducible k-points) to 9 s (16 bands, 195 irreducible k-points) on 4 vCPUs (AMD EPYC), summing to 26 s.", "Together these used 11 vCPU-hours."]}}